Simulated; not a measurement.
{"property": "how strain changes a point defect's energies", "host": "β-Ga2O3", "formula": "Ga2O3", "defect": "Hg on a site of Ga", "symbol": "Hg_Ga", "method": "Plane-wave PAW DFT, in a supercell of 170 sites with one k-point away from Γ, Gaussian smearing of 0.01 eV and no symmetry, at 0 K and without vibrations, dispersion or spin–orbit coupling. Each charge starts from its own lowest site, structure and spin, which a search of many sites, rebonded shapes and random moves had found in r²SCAN and HSE06, without strain. HSE06 relaxed the atoms to 0.005 eV/Å without strain, and to 0.01 at each strain of the series. DD-r²SCAN and r²SCAN each moved the atoms again, without strain. Each method has its own lattice and elastic constants, and its cutoff's middle is 510 eV in HSE06, 570 eV in DD-r²SCAN and 570 eV in r²SCAN. DD-r²SCAN is a dielectric-dependent global hybrid on r²SCAN, whose 26.5% of exact exchange is the inverse of r²SCAN's optical permittivity. G₀W₀ gives only the slope of the host's gap, on r²SCAN's orbitals and lattice and among 4×2×2 k-points, and warned that its gap or screening isn't converged. Each relaxed cell was searched for lower electronic states, with an open shell's net spin held. A strained one starts from the unstrained structure and magnetic order, so another form may come lower under strain. Dipoles come from the stress less the perfect supercell's, averaged over the defect's own symmetry. Charged formation energies have Kumagai and Oba's correction, with r²SCAN's static permittivity and its slope in the strain. Their dipoles take the band edge's own slope, in place of the program's estimated offset.", "known_error": "Against measurements, and as a share of their mean size, HSE06 missed the volumes of 12 dopants in Si, Ge, GaAs and diamond by 20% on average, the pressure shifts of 16 levels in Si, Ge, GaAs and InP by 19%, and the traceless dipoles of 6 defects in Si and diamond by 26%, with every clear sign right. Most of those levels' shifts are largely the band's own. No other host was checked, and so no oxide or nitride.", "definitions": "Strain and stress are positive in tension. The conventional cell's a lies along x and its b in the plane of x and y, and tensors are listed as xx, yy, zz, yz, xz and xy. The elastic dipole is minus the formation energy's slope in the strain, with the atoms' chemical potentials fixed. The relaxation volume is that energy's slope in the pressure, where 1 Å³ is 6.24 meV/GPa. It's the crystal's change of volume at a fixed number of sites. An atom's listed neighbours are only its nearest, and may leave out bonds that are over about a tenth longer. A charged defect's values depend on where its electrons go, and have the Fermi level tied to the valence band's top unless they name the conduction band. Where a strain splits either edge, dipoles and slopes take its mean, while the series takes the highest valence state and the lowest conduction one. Under biaxial strain the crystal is a film on the named plane with a free face, and under uniaxial stress a bar along the named direction with free sides, both by linear elasticity. The values hold only for the printed form and its copies under the host's symmetry. Any form on an unlike site or along an unlike bond wasn't strained, though it can lie close in energy and have slopes of the other sign.", "notes": ["All the methods share a supercell and k-point that needn't have the host's symmetry. Where an unpaired electron has nearly equal orbitals to choose from, that can pick one or turn the dipole."], "host_crystal": {"space_group": "C2/m", "a_b_c_Å": {"HSE06": [12.279, 3.042, 5.808], "DD-r²SCAN": [12.163, 3.017, 5.77], "r²SCAN": [12.256, 3.04, 5.809]}, "β_in_HSE06_degrees": 103.8, "volume_per_atom_Å3": {"HSE06": 10.53, "DD-r²SCAN": 10.28, "r²SCAN": 10.51}, "bulk_modulus_GPa": {"HSE06": 181, "DD-r²SCAN": 197, "r²SCAN": 181}, "elastic_constants_in_HSE06_GPa": {"C11": 246, "C12": 127, "C13": 135, "C15": -19, "C22": 357, "C23": 81, "C25": 14, "C33": 358, "C35": 8, "C44": 52, "C46": 18, "C55": 76, "C66": 99}, "band_gap_eV": {"HSE06": 4.19, "DD-r²SCAN": 5.74, "r²SCAN": 3.02}, "gap_under_pressure_meV_per_GPa": {"HSE06": 46.3, "DD-r²SCAN": 44.7, "r²SCAN": 45.0, "G₀W₀": 53.8}, "dipole_to_add_per_unit_charge_for_the_conduction_band_in_HSE06_eV": [8.4, 7.8, 9.0, 0.0, -0.6, 0.0]}, "states": [{"charge": 1, "net_spin_μB": 2, "structure_in_HSE06": {"point_group_within_0.04_Å": "m", "in_words": "One Hg has 6 O at 2.08 to 2.19 Å, and lies on a site of Ga, which in the perfect crystal has 6 neighbours at a mean 2.00 Å. The largest moments, in μB, are 0.43 on Hg, 0.31 on O, 0.30 on O and 0.25 on O.", "nearest_atoms_Å": ["Hg 0.00 0.00 0.00", "O -2.04 0.00 -0.42", "O 2.01 0.00 0.70", "O 0.44 1.68 -1.25", "O 0.44 -1.68 -1.25", "O -0.12 -1.64 1.45", "O -0.13 1.64 1.45"]}, "Bader_charges_and_volumes_in_HSE06": "Hg +1.47 e and 13.8 Å³; the perfect host's Ga +2.01 e and 7.7 Å³; the perfect host's O -1.34 e and 12.4 Å³", "elastic_dipole_eV": {"HSE06": [8.9, 13.0, 11.1, 0.0, 1.1, 0.0], "DD-r²SCAN": [9.3, 13.9, 11.7, 0.0, 1.1, 0.0], "r²SCAN": [8.8, 13.3, 11.4, 0.0, 0.8, 0.0]}, "relaxation_volume_Å3": {"HSE06": 9.5, "DD-r²SCAN": 9.2, "r²SCAN": 9.6}, "relaxation_volume_with_the_Fermi_level_at_the_conduction_band_Å3": {"HSE06": 16.9, "DD-r²SCAN": 16.3, "r²SCAN": 16.8}, "slopes_of_the_formation_energy": {"meV_per_%_of_biaxial_strain": {"(0 0 1)": {"HSE06": -152, "DD-r²SCAN": -160, "r²SCAN": -151}}, "meV_per_%_of_strain_under_uniaxial_stress": {"[1 0 0]": {"HSE06": -19, "DD-r²SCAN": -19, "r²SCAN": -14}}}}, {"charge": 0, "net_spin_μB": 1, "structure_in_HSE06": {"point_group_within_0.04_Å": "1", "in_words": "One Hg has 6 O at 2.09 to 2.40 Å, and lies on a site of Ga, which in the perfect crystal has 6 neighbours at a mean 2.00 Å. The host's other largest moves are O by 0.38 Å. The largest moments, in μB, are 0.26 on Hg, 0.22 on O, 0.20 on O and 0.14 on O.", "nearest_atoms_Å": ["Hg 0.00 0.00 0.00", "O -2.06 -0.01 -0.36", "O 0.43 -1.73 -1.17", "O 2.00 -0.03 0.77", "O -0.12 1.64 1.50", "O 0.52 1.82 -1.25", "O -0.11 -1.78 1.60"]}, "Bader_charges_and_volumes_in_HSE06": "Hg +1.34 e and 14.6 Å³", "elastic_dipole_eV": {"HSE06": [10.3, 16.5, 12.4, -2.3, 0.5, -0.6], "DD-r²SCAN": [10.9, 17.7, 13.2, -2.4, 0.5, -0.6], "r²SCAN": [10.3, 17.0, 12.5, -1.5, 0.3, -0.3]}, "relaxation_volume_Å3": {"HSE06": 11.2, "DD-r²SCAN": 10.9, "r²SCAN": 11.4}, "slopes_of_the_formation_energy": {"meV_per_%_of_biaxial_strain": {"(0 0 1)": {"HSE06": -194, "DD-r²SCAN": -204, "r²SCAN": -195}}, "meV_per_%_of_strain_under_uniaxial_stress": {"[1 0 0]": {"HSE06": -17, "DD-r²SCAN": -17, "r²SCAN": -13}}}}, {"charge": -1, "net_spin_μB": 0, "structure_in_HSE06": {"point_group_within_0.1_Å": "m", "in_words": "One Hg has 6 O at 2.18 to 2.44 Å, and lies 0.22 Å from a site of Ga, which in the perfect crystal has 6 neighbours at a mean 2.00 Å. The host's other largest moves are O by 0.40 Å and O by 0.40 Å.", "nearest_atoms_Å": ["Hg 0.00 0.00 0.00", "O -2.18 0.00 -0.13", "O 0.51 1.85 -1.09", "O 0.52 -1.85 -1.08", "O 2.08 0.00 1.04", "O -0.12 -1.73 1.71", "O -0.12 1.73 1.71"]}, "Bader_charges_and_volumes_in_HSE06": "Hg +1.12 e and 15.8 Å³", "elastic_dipole_eV": {"HSE06": [14.9, 18.6, 13.8, 0.0, 0.1, 0.0], "DD-r²SCAN": [15.7, 20.0, 14.7, 0.0, -0.2, 0.0], "r²SCAN": [15.0, 18.8, 13.6, 0.0, -0.1, 0.0]}, "relaxation_volume_Å3": {"HSE06": 13.9, "DD-r²SCAN": 13.5, "r²SCAN": 13.9}, "relaxation_volume_with_the_Fermi_level_at_the_conduction_band_Å3": {"HSE06": 6.5, "DD-r²SCAN": 6.4, "r²SCAN": 6.7}, "slopes_of_the_formation_energy": {"meV_per_%_of_biaxial_strain": {"(0 0 1)": {"HSE06": -252, "DD-r²SCAN": -264, "r²SCAN": -252}}, "meV_per_%_of_strain_under_uniaxial_stress": {"[1 0 0]": {"HSE06": -51, "DD-r²SCAN": -51, "r²SCAN": -50}}}}], "levels": [{"transition": "(+1/0)", "above_the_valence_band_eV": {"HSE06": 1.12, "DD-r²SCAN": 1.77, "r²SCAN": 0.52}, "growth_of_its_distance_from_the_valence_band_meV_per_GPa": {"HSE06": 11, "DD-r²SCAN": 11, "r²SCAN": 11}, "growth_of_its_distance_from_the_conduction_band_meV_per_GPa": {"HSE06": 35, "DD-r²SCAN": 34, "r²SCAN": 34}}, {"transition": "(0/-1)", "above_the_valence_band_eV": {"HSE06": 1.62, "DD-r²SCAN": 2.27, "r²SCAN": 1.02}, "growth_of_its_distance_from_the_valence_band_meV_per_GPa": {"HSE06": 17, "DD-r²SCAN": 16, "r²SCAN": 16}, "growth_of_its_distance_from_the_conduction_band_meV_per_GPa": {"HSE06": 30, "DD-r²SCAN": 29, "r²SCAN": 29}}], "agreement_of_the_methods": "Each of the defect's volumes and slopes has 3 methods. Of the 15 that aren't close to zero, they agree on every sign, and their range is a median 4% of the largest size. They agree on the order of the charges' volumes.", "series_in_HSE06": {"hydrostatic_pressure": {"volume_change_%": [-1.5, 0.0, 1.5], "pressure_GPa": [2.8, 0.0, -2.63], "band_gap_eV": [4.316, 4.19, 4.065], "charge_+1": {"change_in_formation_energy_meV": [162, 0, -160], "the_same_at_the_conduction_band_meV": [287, 0, -286], "mean_distance_from_Hg_to_its_6_nearest_O_Å": [2.137, 2.146, 2.156]}, "charge_0": {"change_in_formation_energy_meV": [192, 0, -188], "mean_distance_from_Hg_to_its_5_nearest_O_Å": [2.163, 2.171, 2.18]}, "charge_-1": {"change_in_formation_energy_meV": [236, 0, -234], "mean_distance_from_Hg_to_its_6_nearest_O_Å": [2.29, 2.3, 2.309]}, "(+1/0)_above_the_valence_band_eV": [1.154, 1.124, 1.096], "(0/-1)_above_the_valence_band_eV": [1.662, 1.617, 1.572]}, "biaxial_strain_on_(0 0 1)": {"strain_%": [-2.0, -1.0, 0.0, 1.0, 2.0], "stress_GPa": [-7.17, -3.62, 0.0, 3.62, 7.17], "volume_change_per_unit_strain": 1.39, "band_gap_eV": [4.386, 4.293, 4.19, 4.038, 3.861], "rise_of_the_valence_top_beyond_its_mean_slope_meV": [-2, -1, 0, 41, 98], "charge_+1": {"change_in_formation_energy_meV": [290, 149, 0, -114, -217], "the_same_at_the_conduction_band_meV": [486, 252, 0, -267, -547], "mean_distance_from_Hg_to_its_6_nearest_O_Å": [2.129, 2.138, 2.146, 2.155, 2.165]}, "charge_0": {"change_in_formation_energy_meV": [376, 191, 0, -196, -395], "mean_distance_from_Hg_to_its_5_nearest_O_Å": [2.157, 2.163, 2.171, 2.179, 2.188]}, "charge_-1": {"change_in_formation_energy_meV": [485, 248, 0, -296, -614], "mean_distance_from_Hg_to_its_6_nearest_O_Å": [2.279, 2.289, 2.3, 2.31, 2.321]}, "(+1/0)_above_the_valence_band_eV": [1.21, 1.166, 1.124, 1.043, 0.946], "(0/-1)_above_the_valence_band_eV": [1.725, 1.674, 1.617, 1.516, 1.398]}, "uniaxial_stress_along_[1 0 0]": {"strain_%": [-1.0, 0.0, 1.0], "stress_GPa": [-1.6, 0.0, 1.59], "volume_change_per_unit_strain": 0.39, "band_gap_eV": [4.221, 4.19, 4.157], "charge_+1": {"change_in_formation_energy_meV": [18, 0, -17], "the_same_at_the_conduction_band_meV": [48, 0, -50], "mean_distance_from_Hg_to_its_6_nearest_O_Å": [2.145, 2.146, 2.147]}, "charge_0": {"change_in_formation_energy_meV": [16, 0, -18], "mean_distance_from_Hg_to_its_5_nearest_O_Å": [2.17, 2.171, 2.173]}, "charge_-1": {"change_in_formation_energy_meV": [50, 0, -53], "mean_distance_from_Hg_to_its_6_nearest_O_Å": [2.298, 2.3, 2.301]}, "(+1/0)_above_the_valence_band_eV": [1.122, 1.124, 1.123], "(0/-1)_above_the_valence_band_eV": [1.651, 1.617, 1.581]}}, "run_times": ["HSE06 relaxation and search for lower states of the perfect supercell, in the DFT code (170 atoms): 29 s on one H200.", "HSE06 relaxation and search for lower states, in the DFT code, 3 runs (170 atoms): 2,814 to 3,849 s each on 16 vCPUs (Intel Xeon).", "HSE06 relaxations and searches for lower states under strain of the perfect supercell, in the DFT code, 2 runs (170 atoms): 53 to 57 s each on one H200.", "HSE06 relaxations and searches for lower states under strain of the perfect supercell, in the DFT code (170 atoms): 91 s on one H100.", "HSE06 relaxations and searches for lower states under strain, in the DFT code, 3 runs (170 atoms): 6,914 to 15,312 s each on 16 vCPUs (AMD EPYC, Intel Xeon).", "DD-r²SCAN relaxation and search for lower states of the perfect supercell, in the DFT code (170 atoms): 42 s on one H200.", "DD-r²SCAN relaxation and search for lower states, in the DFT code, 3 runs (170 atoms): 40 to 69 s each on one H100.", "r²SCAN relaxation and search for lower states of the perfect supercell, in the DFT code (170 atoms): 139 s on 8 vCPUs (AMD EPYC).", "r²SCAN relaxation and search for lower states, in the DFT code, 3 runs (170 atoms): 224 to 1,094 s each on 8 vCPUs (AMD EPYC, Intel Xeon)."]}